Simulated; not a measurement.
{"reaction": "NbH2F3 + SiH4 → NbH3F2 + SiH3F", "what": "Exchange of ligands in the gas: F on Nb changes places with H on the Si of SiH4.", "about": "One reaction of two uncharged molecules in the gas. The first is a precursor for atomic layer or chemical vapour deposition, a fragment of one or the product of its earlier exchanges, and the other a co-reactant, etchant, by-product or radical that it may meet. Such reactions run where doses overlap, and are only analogues of those on a surface. The reaction was listed by rule, so the same pair may react faster in another way, and its molecules may never have been made. Each is taken as a monomer, though some, such as BH3 and many of Al's, dimerise. Formulas show which atoms are joined, and no multiple bonds.", "method": {"program": "PySCF 2.15.1, in Gaussian basis sets with density fitting. Elements beyond Kr have scalar-relativistic core potentials, and lighter ones no relativity.", "search": "The learned potential OrbMol-v2 searched each molecule's shapes, conformers and spins. It sought the path from random guesses with the bonds half made, and by drawing the free molecules together, and followed each saddle down on both sides. Isomers of one complex are taken to interconvert freely.", "structures": "The lowest few forms of each molecule and the lowest path's saddles were relaxed in ωB97X-D3(BJ), in def2-TZVP with def2-SVP on C and H. So were that path's intermediates, and the reactants' complex and the deepest one where the potential binds them by over 34 kJ/mol, in one whole spin. That functional also gave the harmonic vibrations (by finite differences), the dipoles, the Mayer bond orders and the Hirshfeld charges, whose free atoms are spherical, spin-restricted Hartree–Fock ones.", "energies": "Single points on those structures in def2-TZVPD, with no counterpoise correction. ωB97M-V is the main method, and each molecule has the spin that is lowest in it. Open shells are unrestricted, and so is a singlet saddle, pair's complex or molecule with a partly filled d shell, where ωB97X-D3(BJ) finds that lower. Those states were tested for stability only in that functional, from which the others start. The d⁰ molecules of Cr, Ru and Os were tested too, unless a doubt says otherwise, but are taken as open shells only where all four functionals prefer that by 8 kJ/mol or more, since exact exchange favours it. Other singlet molecules are restricted and untested. r²SCAN has no exact exchange, and usually puts barriers too low. Spin–orbit coupling is left out, but for the levels of free O, OH and halogen atoms, which are from separate first-order PBE0 runs in our DFT code.", "CCSD(T)": "On restricted Hartree–Fock orbitals with a frozen core, in def2-TZVPP, plus MP2's change on going to def2-QZVPP. It isn't extrapolated to a complete basis. Transition metals' outer s and p shells, and the d shells of Ga to Br and In to I, are correlated in these valence bases with no counterpoise correction, which overbinds their saddles and complexes (by up to 26 kJ/mol, or 39%, in a few tests in MP2).", "thermal_terms": "Ideal gases at 1 bar, of rigid rotors with unscaled harmonic vibrations, each in one conformer. The entropy of modes under about 100 cm⁻¹ is damped by Grimme's formula. All the methods share these terms.", "rates": "Transition-state theory from the free reactants over each saddle, with Eckart's tunnelling. That is in series with their meeting, as hard spheres 5 Å across, and with the products' parting, by detailed balance with such a meeting (or for a single product, with its falling apart at kT/h). They're forward rates, in the limit of high pressure, with any complex in a steady state. An error of 10 kJ/mol changes one eightfold at 300 °C. The shared entropies' error can be tenfold too, and isn't in the spread."}, "known_errors": ["Against measurements on small molecules, ωB97M-V missed three of our five marks. Its reaction enthalpies are off by 7 kJ/mol on average (8%) in 27 cases with no transition metal, which passed, and by 20 (24%) in 14 with one, which missed. Its 16 rates of abstraction are off threefold on average, which passed. Its 12 other rates are off twentyfold, and their changes between like cases by 106%, which missed. The worst are its only two of transition metals: Ti(NMe2)4 with NH3 is ten million times too slow, for no known reason, and Fe(CO)4 with H2, which changes spin, 20,000 times too fast. Its 20 activation energies are off by 7 kJ/mol (42%), which missed. In that order CCSD(T), which lacks that Ti case, is off by 6%, 16%, elevenfold, eightfold and 21%. Four more cases have no calculated rate. Nearly all the rates are of silanes and germanes, and none is of Mo, W, Ru, Rh or Ir, nor of an exchange between centres, a silylation, an addition to an oxo or a transfer of O.", "In 47 random cases with a rate, most of them small, a separate search from other random starts gave one over ten times higher in 1 (2%), by 300,000 times, and over ten times lower in 2.", "DFT refines only the potential's lowest saddle for a stage, unless that fails. "], "molecules": {"NbH2F3": {"spin": "singlet", "reacting_bonds": ["Nb–F 1.86 Å, order 0.97"], "charges_e": ["Nb +0.95"], "dipole_D": 0.02, "symmetry_number": 2}, "SiH4": {"spin": "singlet", "reacting_bonds": ["Si–H 1.48 Å, order 0.96"], "charges_e": ["Si +0.29"], "dipole_D": 0.0, "symmetry_number": 12}, "NbH3F2": {"spin": "singlet", "reacting_bonds": ["Nb–H 1.71 Å, order 0.95"], "charges_e": ["Nb +0.81"], "dipole_D": 0.91, "symmetry_number": 2}, "SiH3F": {"spin": "singlet", "reacting_bonds": ["Si–F 1.61 Å, order 1.06"], "charges_e": ["Si +0.43"], "dipole_D": 1.32, "symmetry_number": 3}}, "reaction_enthalpy_at_298_K_kJ_mol": {"ωB97M-V": -1.3, "PW6B95-D3(BJ)": 4.5, "PBE0-D3(BJ)": 4.6, "r²SCAN-D4": 20.7, "CCSD(T)": -8.2, "range": "28.9 kJ/mol, of values near zero", "signs": "differ"}, "of_which_zero_point_kJ_mol": 0.7, "reaction_entropy_at_298_K_J_mol_K": 13.3, "ωB97M-V_reaction_free_energy_at_1_bar_kJ_mol": {"100 °C": -6.3, "200 °C": -7.7, "300 °C": -9.1, "400 °C": -10.5}, "paths": [{"whole_spin": "singlet", "tries": 192, "path": "The lowest found. A lower one may exist.", "stages": [{"saddle_between": "the reactants' complex and the products' complex, by descents in DFT", "imaginary_mode_cm-1": "194i", "enthalpy_over_the_free_reactants_at_298_K_kJ_mol": {"ωB97M-V": 34.5, "PW6B95-D3(BJ)": 30.9, "PBE0-D3(BJ)": 33.3, "r²SCAN-D4": 41.1, "CCSD(T)": 32.0, "range": "10.2 kJ/mol, 30% of their mean size", "signs": "agree"}, "of_which_zero_point_kJ_mol": 8.5, "entropy_at_298_K_J_mol_K": -143.1, "parting": ["Nb–F 2.17 Å, order 0.30", "Si–H 1.93 Å, order 0.23"], "forming": ["Nb–H 1.77 Å, order 0.71", "Si–F 1.75 Å, order 0.69"], "other_bonds_between_the_two": ["Nb–Si 3.00 Å, order 0.27"], "charge_on_the_first_reactants_atoms_e": 0.01, "structure_Å": "Nb 0.00 0.00 0.00; F -0.08 -1.59 0.97; F -1.20 1.24 0.62; F 1.04 -1.42 -1.28; H 1.43 0.81 0.52; H -0.69 0.08 -1.60; Si 1.30 -0.40 -2.68; H 0.92 -1.50 -3.60; H 2.76 -0.24 -2.55; H 1.09 0.78 -1.16; H 0.77 0.81 -3.35"}], "lowest_complexes_found": [{"what": "the products' complex", "enthalpy_over_the_free_reactants_at_298_K_kJ_mol": {"ωB97M-V": -34.2, "PW6B95-D3(BJ)": -26.0, "PBE0-D3(BJ)": -23.8, "r²SCAN-D4": -12.9, "range": "21.3 kJ/mol, 88% of their mean size", "signs": "agree"}, "entropy_at_298_K_J_mol_K": -123.1, "parting": ["Nb–F 2.44 Å, order 0.12", "Si–H 2.89 Å, order 0.00"], "forming": ["Nb–H 1.74 Å, order 0.96", "Si–F 1.64 Å, order 0.89"], "charge_on_the_first_reactants_atoms_e": -0.13}]}], "rates": {"°C": [100, 200, 300, 400], "log10_rate_constant_cm3_per_molecule_and_s": {"ωB97M-V": [-18.7, -17.6, -16.8, -16.2], "PW6B95-D3(BJ)": [-18.2, -17.2, -16.5, -15.9], "PBE0-D3(BJ)": [-18.6, -17.4, -16.7, -16.1], "r²SCAN-D4": [-19.7, -18.3, -17.4, -16.7], "CCSD(T)": [-18.4, -17.3, -16.6, -16.0], "range": [1.5, 1.1, 0.9, 0.8]}, "ωB97M-V_log10_chance_per_collision": [-9.4, -8.3, -7.5, -7.0], "ωB97M-V_limited_at_300_°C_by": "a saddle", "ωB97M-V_tunnelling_factor_at_the_highest_saddle": [1.0, 1.0, 1.0, 1.0]}, "run_times": ["search over shapes, conformers and spins, with the learned potential OrbMol-v2, 4 runs (5 to 6 atoms): 13 to 58 s each on 4 vCPUs (AMD EPYC, Intel Xeon).", "ωB97X-D3(BJ) relaxations and vibrations, and single points in four functionals, in PySCF, 3 runs (6 atoms): 70 to 255 s each on 8 vCPUs (AMD EPYC).", "search for forms with the ligands in other places, with the learned potential OrbMol-v2, 2 runs (6 atoms): 23 to 39 s each on 4 vCPUs (AMD EPYC).", "ωB97X-D3(BJ) relaxations and vibrations, and single points in four functionals, in PySCF, 3 runs (5 to 6 atoms): 24 to 86 s each on 4 vCPUs (AMD EPYC).", "search for a reaction's path, with the learned potential OrbMol-v2, 2 runs (11 atoms): 245 to 454 s each on 16 vCPUs (AMD EPYC).", "ωB97X-D3(BJ) saddle search and vibrations, and single points in four functionals, in PySCF (11 atoms): 742 s on 8 vCPUs (AMD EPYC).", "ωB97X-D3(BJ) relaxation of a complex, its vibrations, and single points in four functionals, in PySCF (11 atoms): 270 s on 8 vCPUs (AMD EPYC).", "CCSD(T) in a triple-zeta basis, and MP2 in that and a quadruple-zeta one, in PySCF (11 atoms): 1,247 s on 16 vCPUs (AMD EPYC).", "CCSD(T) in a triple-zeta basis, and MP2 in that and a quadruple-zeta one, in PySCF (6 atoms): 192 s on 8 vCPUs (AMD EPYC).", "CCSD(T) in a triple-zeta basis, and MP2 in that and a quadruple-zeta one, in PySCF, 3 runs (5 to 6 atoms): 18 to 108 s each on 4 vCPUs (AMD EPYC)."]}